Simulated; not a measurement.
{"series": "Single impacts of Ar at 35 eV on Si₀.₅Ge₀.₅(100), along the normal, aimed at a point 0.1 Å from the highest atom of the first element in the host's formula", "what_changes": "the surface's ending or coverage, and with it the atoms at the aim", "about": "These values are gathered from the members' own records, and the series may have further members that aren't given here. A pair of members is compared in the methods that have both. The methods disagree on it if two put it in opposite orders, each by more than any stated margin, and it's otherwise too close to tell if one is within that margin. Signs are counted likewise. A percentage is null where the mean size is within the margin. Agreement between methods doesn't show that they're right.", "quantities": [{"quantity": "the share of its energy that the projectile takes away, in %", "methods_and_checks": ["Each value is from one trajectory of a neutral atom into a slab at rest, by Born–Oppenheimer dynamics in VASP in the functional that is named. It hasn't been checked against measurements. The periodic cells are small, which can change what leaves and the damage. Such cells were tested against much larger ones with Ar, on a learned potential. Where either cell lost an atom off its top, both lost as many in about 70%. The counts of broken bonds differed by 28% of their mean. Bonds are judged by distance."], "members": [{"member": "Si₀.₅Ge₀.₅(100)-(2×1), with one Cl on each dimer atom", "note": "In r²SCAN: The Ar is reflected, and keeps 1.75 eV (5.0% of its energy). Nothing else leaves within 464 fs. Once relaxed, atoms of the slab that have moved by over 1 Å: 1 Ge and 1 Cl (the deepest began 4.2 Å beneath the host's top). The furthest move is 8.78 Å. Bonds between its remaining atoms that are broken: 1 Si–Cl and 1 Ge–Si. New ones: 2 Si–Cl and 1 Ge–Cl (2.13 to 2.61 Å). Its own record lists a doubt.", "r²SCAN": 5.0}, {"member": "bare Si₀.₅Ge₀.₅(100), with buckled dimers (p(2×2))", "note": "In r²SCAN: The Ar is reflected, and keeps 1.75 eV (5.0% of its energy). Nothing else leaves within 321 fs. The impact reaches the slab's back, so the slab wasn't relaxed. Its own record lists a doubt.", "r²SCAN": 5.0}]}, {"quantity": "the projectile's greatest depth beneath the top layer of Si and Ge atoms, in Å", "methods_and_checks": ["Each value is from one trajectory of a neutral atom into a slab at rest, by Born–Oppenheimer dynamics in VASP in the functional that is named. It hasn't been checked against measurements. That layer's height is the one above which the slab at rest has about one such atom per 30 Å²."], "members": [{"member": "Si₀.₅Ge₀.₅(100)-(2×1), with one Cl on each dimer atom", "note": "Its highest Si, which is bonded to 3 Ge and 1 Cl, lies 0.0 Å above that layer, and its highest atom of any kind 2.1 Å. Its own record lists a doubt.", "r²SCAN": -1.69}, {"member": "bare Si₀.₅Ge₀.₅(100), with buckled dimers (p(2×2))", "note": "Its highest Ge, which is bonded to 2 Ge and 1 Si, lies 0.9 Å above that layer, and its highest atom of any kind 0.9 Å. Its own record lists a doubt."}]}, {"quantity": "the greatest kinetic energy of any of the slab's atoms, in eV", "methods_and_checks": ["Each value is from one trajectory of a neutral atom into a slab at rest, by Born–Oppenheimer dynamics in VASP in the functional that is named. It hasn't been checked against measurements."], "members": [{"member": "Si₀.₅Ge₀.₅(100)-(2×1), with one Cl on each dimer atom", "note": "Its own record lists a doubt.", "r²SCAN": 21.76}, {"member": "bare Si₀.₅Ge₀.₅(100), with buckled dimers (p(2×2))", "note": "Its own record lists a doubt.", "r²SCAN": 26.78}]}, {"quantity": "the potential energy at the step with the greatest force on the projectile, in eV", "methods_and_checks": ["Single points in VASP on structures from one r²SCAN trajectory for each member, counted from the slab at rest and the projectile far away. All the methods share those structures, and what an impact leaves is partly chance, so their agreement doesn't make a jump between members a trend. No such energy has been checked against a measurement."], "members": [{"member": "Si₀.₅Ge₀.₅(100)-(2×1), with one Cl on each dimer atom", "note": "Its own record lists a doubt.", "r²SCAN": 15.54, "r²SCAN+rVV10": 15.41, "PBEsol": 14.65, "RPBE": 15.64}, {"member": "bare Si₀.₅Ge₀.₅(100), with buckled dimers (p(2×2))", "note": "Its own record lists a doubt.", "r²SCAN": 16.82, "r²SCAN+rVV10": 16.68, "PBEsol": 16.28, "RPBE": 17.43}], "agreement": {"margin": 0.2, "all methods": {"on_each_member's_sign": {"agree": 2, "disagree": 0}, "on_each_pair's_order": {"agree": 1, "disagree": 0}}, "r²SCAN+rVV10 against r²SCAN": {"on_each_member's_sign": {"agree": 2, "disagree": 0}, "on_each_pair's_order": {"agree": 1, "disagree": 0}, "mean_difference": -0.135, "mean_absolute_difference_as_percent_of_the_mean_size": 0.8, "mean_absolute_difference_in_changes_between_members_as_percent_of_their_mean_size": 0.8}, "PBEsol against r²SCAN": {"on_each_member's_sign": {"agree": 2, "disagree": 0}, "on_each_pair's_order": {"agree": 1, "disagree": 0}, "mean_difference": -0.715, "mean_absolute_difference_as_percent_of_the_mean_size": 4.4, "mean_absolute_difference_in_changes_between_members_as_percent_of_their_mean_size": 27.3}, "RPBE against r²SCAN": {"on_each_member's_sign": {"agree": 2, "disagree": 0}, "on_each_pair's_order": {"agree": 1, "disagree": 0}, "mean_difference": 0.355, "mean_absolute_difference_as_percent_of_the_mean_size": 2.2, "mean_absolute_difference_in_changes_between_members_as_percent_of_their_mean_size": 39.8}}}]}